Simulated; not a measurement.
{"formula": "Cs2ZrGe2O7", "space_group": "C2/c", "property": "orbital make-up of the electronic states", "method": {"name": "r²SCAN, with Löwdin's projections of the states", "program": "our DFT code", "known_error": "In our tests on 61 crystals, our DFT code and VASP agreed within 0.05 eV on a centre and 1 point on a share nine times in ten, but another choice of orbitals often changes a share by 10 to 60% of itself, and typically moves a centre by 0.1 eV, or by 0.3 for an early metal's d and 0.7 for a metal's p."}, "notes": ["Our DFT code projects the states on free atoms' orbitals, made orthogonal by Löwdin's method, and our own script averages over energy, so counts and shares are approximate.", "A shell's centre is the mean energy of the middle 80% of its filled states, over all its element's atoms, and its marks are the means around their 10% and 90% points. Its count includes its share of the bonds, so a formally empty shell has one too.", "What a shell has below the lowest energy that is counted, as in the 2s bands of N, O and F, is left out, so its count can be short.", "Energies are from the valence-band top, and states are counted down to −12 eV, or −17 for Cs 5p and Ge 4s. A shell may have gaps between its marks, so its centre is a mean and needn't be a level. Weight in a distant band can pull a mark far out, and the centre too.", "The shares of the highest filled and the lowest empty state are means over any states that are degenerate with them. Those within 0.3 eV can differ, since a flatter band nearby can outweigh that state.", "The rest of the states lies in shells that aren't named, such as most elements' outer s, or in no orbital, as between the atoms. At the lowest empty state it is so large that the named shells are a poor description. Most metals' empty p shells aren't projected on, so their neighbours' counts and shares take in part of that weight.", "The empty d shell of Cs isn't projected on, so the other atoms' shares take in part of that weight.", "These states are calculated without spin–orbit coupling, which would split Cs 5p.", "The remaining notes are on the crystal's structure and ground state.", "The gap in r²SCAN is typically 20 to 30% too narrow, by our tests."], "values": {"filled_shells": {"Cs 5p": {"electrons_per_atom": 5.9, "centre_eV": -6.28, "lower_mark_eV": -6.8, "upper_mark_eV": -5.0}, "Zr 4d": {"electrons_per_atom": 1.8, "centre_eV": -2.78, "lower_mark_eV": -5.5, "upper_mark_eV": -1.3}, "Ge 4s": {"electrons_per_atom": 0.5, "centre_eV": -6.82, "lower_mark_eV": -7.8, "upper_mark_eV": -5.3}, "Ge 4p": {"electrons_per_atom": 1.0, "centre_eV": -3.76, "lower_mark_eV": -6.2, "upper_mark_eV": -1.6}, "O 2p": {"electrons_per_atom": 5.1, "centre_eV": -1.77, "lower_mark_eV": -5.0, "upper_mark_eV": -0.3}}, "shares_within_0.3_eV_of_the_valence_band_top_percent": {"O 2p": 97, "the rest": 2}, "shares_within_0.3_eV_of_the_conduction_band_bottom_percent": {"Zr 4d": 38, "Ge 4s": 12, "Ge 4p": 10, "O 2p": 8, "the rest": 32}, "shares_of_the_highest_filled_state_percent": {"O 2p": 98, "the rest": 2}, "shares_of_the_lowest_empty_state_percent": {"Zr 4d": 30, "Ge 4s": 13, "Ge 4p": 8, "O 2p": 7, "the rest": 42}}, "structure": {"cell": {"a": 10.17, "b": 5.84, "c": 13.755, "beta": 104.86}, "sites": [["Cs", "8f", 0.1479, 0.2266, 0.6805], ["Zr", "4c", 0.25, 0.25, 0], ["Ge", "8f", 0.0412, 0.2681, 0.3797], ["O", "4e", 0, 0.1902, 0.25], ["O", "8f", 0.1158, 0.2879, 0.0921], ["O", "8f", 0.1264, 0.4704, 0.8917], ["O", "8f", 0.1399, 0.036, 0.4342]], "relaxed_in": "r²SCAN", "starting_structure": "a guess, made by putting other elements into another crystal's structure, and relaxing or resizing it with learned potentials"}, "ground_state": {"method": "r²SCAN", "program": "our DFT code", "energy_above_hull_meV_per_atom": 0, "magnetic_order": "none"}, "notes_on_the_results": {"notes": ["The highest energy at which Cs 5p holds most of the states is −5.73 eV, with no empty range between that and the next filled states."]}, "run_times": {"this_property": ["Our DFT code, r²SCAN single point with density of states (24 atoms, 5×5×5 k-mesh, 11×11×11 k-mesh for the density of states): 4.1 min on 16 vCPUs (Intel Xeon)."]}}